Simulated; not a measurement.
{"series": "Wet etching by F⁻, with 3 further water molecules: Ge–H, with F or SiH₃ on the centre", "what_changes": "the number of SiH₃ groups on the centre", "about": "These values are gathered from the members' own records, and the series may have further members that aren't given here. A pair of members is compared in the methods that have both. The methods disagree on it if two put it in opposite orders, each by more than any stated margin, and it's otherwise too close to tell if one is within that margin. Signs are counted likewise. A percentage is null where the mean size is within the margin. Agreement between methods doesn't show that they're right.", "quantities": [{"quantity": "the free-energy barrier at 25 °C, in kJ/mol, as the largest rise from the separate reactants, their complex or an intermediate", "methods_and_checks": ["Each cluster is a free molecule, whose name gives the bond that breaks after a dash, or as atoms 1 and 2 of its SMILES, and one step's rate isn't a film's etch rate. The functionals' values are def2-TZVPD single points by PySCF 2.15.1, in SMD water unless another continuum is named, on B3LYP-D4's structures, which a learned potential proposed, and with B3LYP-D4's vibrations. Any CCSD(T) is Psi4 1.11's DLPNO, with MP2's correction to the basis limit and ωB97M-V's solvation. The separate reactants are the cluster alone, and the etchant with its waters, each at 1 mol/L but for water, which is pure. Every method's barrier is along the path whose top is the lowest found by ωB97M-V, though it may start from a minimum beside that path, and every method's highest free energy is on that same path, which needn't be the lowest by the other methods. These calculations missed their check against measurements. ωB97M-V's barriers are 13 kJ/mol (17%) off on average for molecules in water, and order 49 of 53 clearly different pairs rightly, but its differences are about as far off as the measured ones are large. Against films' etch rates it's 27 kJ/mol (30%) off for Si, Ge and their compounds, and 44 (54%) too low for metals' oxides. It orders only 24 of 35 clear pairs of films rightly, and wrongly makes nitride faster than silica in dilute HF, and Ge slower than Si in H₂O₂."], "members": [{"member": "GeF₃–H", "note": "Associative.", "ωB97M-V": 98.0, "PBE0-D3(BJ)": 91.8, "r²SCAN-D4": 80.8, "LC-ωPBE-D3(BJ)": 96.3, "CCSD(T)": 114.6, "ωB97M-V in C-PCM": 98.7}, {"member": "Ge(SiH₃)F₂–H", "note": "Associative.", "ωB97M-V": 138.2, "PBE0-D3(BJ)": 131.2, "r²SCAN-D4": 105.0, "LC-ωPBE-D3(BJ)": 145.7, "CCSD(T)": 171.6, "ωB97M-V in C-PCM": 135.1}, {"member": "Ge(SiH₃)₃–H", "note": "Direct. Its record lists a doubt.", "ωB97M-V": 183.2, "PBE0-D3(BJ)": 188.0, "r²SCAN-D4": 180.9, "LC-ωPBE-D3(BJ)": 195.7, "ωB97M-V in C-PCM": 184.7}], "agreement": {"margin": 4.0, "all methods": {"on_each_member's_sign": {"agree": 3, "disagree": 0}, "on_each_pair's_order": {"agree": 3, "disagree": 0}}, "PBE0-D3(BJ) against ωB97M-V": {"on_each_member's_sign": {"agree": 3, "disagree": 0}, "on_each_pair's_order": {"agree": 3, "disagree": 0}, "mean_difference": -2.8, "mean_absolute_difference_as_percent_of_the_mean_size": 4.3, "mean_absolute_difference_in_changes_between_members_as_percent_of_their_mean_size": 13.8}, "r²SCAN-D4 against ωB97M-V": {"on_each_member's_sign": {"agree": 3, "disagree": 0}, "on_each_pair's_order": {"agree": 3, "disagree": 0}, "mean_difference": -17.6, "mean_absolute_difference_as_percent_of_the_mean_size": 12.6, "mean_absolute_difference_in_changes_between_members_as_percent_of_their_mean_size": 36.3}, "LC-ωPBE-D3(BJ) against ωB97M-V": {"on_each_member's_sign": {"agree": 3, "disagree": 0}, "on_each_pair's_order": {"agree": 3, "disagree": 0}, "mean_difference": 6.1, "mean_absolute_difference_as_percent_of_the_mean_size": 5.2, "mean_absolute_difference_in_changes_between_members_as_percent_of_their_mean_size": 16.7}, "ωB97M-V in C-PCM against ωB97M-V": {"on_each_member's_sign": {"agree": 3, "disagree": 0}, "on_each_pair's_order": {"agree": 3, "disagree": 0}, "mean_difference": -0.3, "mean_absolute_difference_as_percent_of_the_mean_size": 1.3, "mean_absolute_difference_in_changes_between_members_as_percent_of_their_mean_size": 5.4}, "CCSD(T) against ωB97M-V": {"on_each_member's_sign": {"agree": 2, "disagree": 0}, "on_each_pair's_order": {"agree": 1, "disagree": 0}, "mean_difference": 25.0, "mean_absolute_difference_as_percent_of_the_mean_size": 21.2, "mean_absolute_difference_in_changes_between_members_as_percent_of_their_mean_size": 41.8}}}, {"quantity": "the path's highest free energy above the separate reactants at 25 °C, in kJ/mol", "methods_and_checks": ["Each cluster is a free molecule, whose name gives the bond that breaks after a dash, or as atoms 1 and 2 of its SMILES, and one step's rate isn't a film's etch rate. The functionals' values are def2-TZVPD single points by PySCF 2.15.1, in SMD water unless another continuum is named, on B3LYP-D4's structures, which a learned potential proposed, and with B3LYP-D4's vibrations. Any CCSD(T) is Psi4 1.11's DLPNO, with MP2's correction to the basis limit and ωB97M-V's solvation. The separate reactants are the cluster alone, and the etchant with its waters, each at 1 mol/L but for water, which is pure. Every method's barrier is along the path whose top is the lowest found by ωB97M-V, though it may start from a minimum beside that path, and every method's highest free energy is on that same path, which needn't be the lowest by the other methods. These calculations missed their check against measurements. ωB97M-V's barriers are 13 kJ/mol (17%) off on average for molecules in water, and order 49 of 53 clearly different pairs rightly, but its differences are about as far off as the measured ones are large. Against films' etch rates it's 27 kJ/mol (30%) off for Si, Ge and their compounds, and 44 (54%) too low for metals' oxides. It orders only 24 of 35 clear pairs of films rightly, and wrongly makes nitride faster than silica in dilute HF, and Ge slower than Si in H₂O₂."], "members": [{"member": "GeF₃–H", "ωB97M-V": 70.8, "PBE0-D3(BJ)": 69.5, "LC-ωPBE-D3(BJ)": 78.2, "CCSD(T)": 98.0, "ωB97M-V in C-PCM": 57.1}, {"member": "Ge(SiH₃)F₂–H", "ωB97M-V": 138.2, "PBE0-D3(BJ)": 131.2, "r²SCAN-D4": 105.0, "LC-ωPBE-D3(BJ)": 145.7, "CCSD(T)": 171.6, "ωB97M-V in C-PCM": 130.3}, {"member": "Ge(SiH₃)₃–H", "ωB97M-V": 183.2, "PBE0-D3(BJ)": 188.0, "r²SCAN-D4": 180.9, "LC-ωPBE-D3(BJ)": 195.7, "ωB97M-V in C-PCM": 184.7}]}]}